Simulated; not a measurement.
{"property": "how strain changes a point defect's energies", "host": "monoclinic ZrO2", "formula": "ZrO2", "defect": "Zn on a site of Zr", "symbol": "Zn_Zr", "method": "Plane-wave PAW DFT, in a supercell of 144 sites with one k-point away from Γ, Gaussian smearing of 0.01 eV and no symmetry, at 0 K and without vibrations, dispersion or spin–orbit coupling. Each charge starts from its own lowest site, structure and spin, which a search of many sites, rebonded shapes and random moves had found in r²SCAN and HSE06, without strain. HSE06 relaxed the atoms to 0.005 eV/Å without strain, and to 0.01 at each strain of the series. DD-r²SCAN and r²SCAN each moved the atoms again, without strain. Each method has its own lattice and elastic constants, and its cutoff's middle is 510 eV in HSE06, 570 eV in DD-r²SCAN and 570 eV in r²SCAN. DD-r²SCAN is a dielectric-dependent global hybrid on r²SCAN, whose 20.6% of exact exchange is the inverse of r²SCAN's optical permittivity. Each relaxed cell was searched for lower electronic states. A strained one starts from the unstrained structure and magnetic order, so another form may come lower under strain. Dipoles come from the stress less the perfect supercell's, averaged over the defect's own symmetry. Charged formation energies have Kumagai and Oba's correction, with r²SCAN's static permittivity and its slope in the strain. Their dipoles take the band edge's own slope, in place of the program's estimated offset.", "known_error": "Against measurements, and as a share of their mean size, HSE06 missed the volumes of 12 dopants in Si, Ge, GaAs and diamond by 20% on average, the pressure shifts of 16 levels in Si, Ge, GaAs and InP by 19%, and the traceless dipoles of 6 defects in Si and diamond by 26%, with every clear sign right. Most of those levels' shifts are largely the band's own. No other host was checked, and so no oxide or nitride.", "definitions": "Strain and stress are positive in tension. The conventional cell's a lies along x and its b in the plane of x and y, and tensors are listed as xx, yy, zz, yz, xz and xy. The elastic dipole is minus the formation energy's slope in the strain, with the atoms' chemical potentials fixed. The relaxation volume is that energy's slope in the pressure, where 1 Å³ is 6.24 meV/GPa. It's the crystal's change of volume at a fixed number of sites. An atom's listed neighbours are only its nearest, and may leave out bonds that are over about a tenth longer. A charged defect's values depend on where its electrons go, and have the Fermi level tied to the valence band's top unless they name the conduction band. Where a strain splits either edge, dipoles and slopes take its mean, while the series takes the highest valence state and the lowest conduction one. Under biaxial strain the crystal is a film on the named plane with a free face, and under uniaxial stress a bar along the named direction with free sides, both by linear elasticity. The values hold only for the printed form and its copies under the host's symmetry. Any form on an unlike site or along an unlike bond wasn't strained, though it can lie close in energy and have slopes of the other sign.", "notes": ["By the search it can also take the charge 0 and +2, at which it wasn't strained."], "host_crystal": {"space_group": "P2_1/c", "a_b_c_Å": {"HSE06": [5.15, 5.197, 5.323], "DD-r²SCAN": [5.135, 5.199, 5.305], "r²SCAN": [5.153, 5.225, 5.33]}, "β_in_HSE06_degrees": 99.6, "volume_per_atom_Å3": {"HSE06": 11.71, "DD-r²SCAN": 11.65, "r²SCAN": 11.8}, "bulk_modulus_GPa": {"HSE06": 203, "DD-r²SCAN": 185, "r²SCAN": 176}, "elastic_constants_in_HSE06_GPa": {"C11": 344, "C12": 177, "C13": 107, "C15": 45, "C22": 393, "C23": 170, "C25": -6, "C33": 293, "C35": 1, "C44": 87, "C46": -10, "C55": 92, "C66": 130}, "band_gap_eV": {"HSE06": 5.3, "DD-r²SCAN": 6.02, "r²SCAN": 4.15}, "gap_under_pressure_meV_per_GPa": {"HSE06": -3.6, "DD-r²SCAN": 1.9, "r²SCAN": 0.8}, "dipole_to_add_per_unit_charge_for_the_conduction_band_in_HSE06_eV": [0.1, 3.7, -3.5, 0.0, -2.1, 0.0]}, "states": [{"charge": -2, "net_spin_μB": 0, "structure_in_HSE06": {"point_group_within_0.1_Å": "1", "in_words": "One Zn has 4 O at 2.00 to 2.19 Å and 2 O at 2.36 to 2.37 Å, and lies on a site of Zr, which in the perfect crystal has 7 neighbours at a mean 2.15 Å.", "nearest_atoms_Å": ["Zn 0.00 0.00 0.00", "O -1.66 1.07 -0.32", "O -1.05 -1.58 0.76", "O 0.81 1.40 1.45", "O -0.66 -0.76 -1.95", "O 1.29 1.55 -1.24", "O 1.76 -1.21 -1.01"]}, "Bader_charges_and_volumes_in_HSE06": "Zn +1.43 e and 9.2 Å³; the perfect host's O -1.36 e and 12.7 Å³; the perfect host's Zr +2.73 e and 9.8 Å³", "elastic_dipole_eV": {"HSE06": [7.2, -0.8, -2.0, -0.4, 0.3, -0.9], "DD-r²SCAN": [7.8, -2.1, 0.3, -0.3, -0.1, -1.0], "r²SCAN": [7.2, -2.3, 0.1, -0.3, 0.1, -1.0]}, "relaxation_volume_Å3": {"HSE06": 1.4, "DD-r²SCAN": 3.0, "r²SCAN": 2.8}, "relaxation_volume_with_the_Fermi_level_at_the_conduction_band_Å3": {"HSE06": 2.6, "DD-r²SCAN": 2.4, "r²SCAN": 2.6}, "slopes_of_the_formation_energy": {"meV_per_%_of_biaxial_strain": {"(0 0 1)": {"HSE06": -81, "DD-r²SCAN": -54, "r²SCAN": -48}}, "meV_per_%_of_strain_under_uniaxial_stress": {"[1 0 0]": {"HSE06": -76, "DD-r²SCAN": -87, "r²SCAN": -81}}}}], "agreement_of_the_methods": "Each of the defect's volumes and slopes has 3 methods. Of the 4 that aren't close to zero, they agree on every sign, and their range is a median 27% of the largest size.", "series_in_HSE06": {"hydrostatic_pressure": {"volume_change_%": [-1.5, 0.0, 1.5], "pressure_GPa": [2.91, 0.0, -3.05], "band_gap_eV": [5.294, 5.296, 5.311], "charge_-2": {"change_in_formation_energy_meV": [45, 0, -19], "mean_distance_from_Zn_to_its_4_nearest_O_Å": [2.1, 2.101, 2.104]}}, "biaxial_strain_on_(0 0 1)": {"strain_%": [-2.0, -1.0, 0.0, 1.0, 2.0], "stress_GPa": [-8.19, -4.09, 0.0, 3.97, 7.74], "volume_change_per_unit_strain": 1.05, "band_gap_eV": [5.553, 5.396, 5.296, 5.226, 5.17], "rise_of_the_valence_top_beyond_its_mean_slope_meV": [-42, -12, 0, -10, -36], "charge_-2": {"change_in_formation_energy_meV": [197, 93, 0, -76, -144], "mean_distance_from_Zn_to_its_4_nearest_O_Å": [2.086, 2.094, 2.101, 2.106, 2.11]}}, "uniaxial_stress_along_[1 0 0]": {"strain_%": [-1.0, 0.0, 1.0], "stress_GPa": [-2.3, 0.0, 2.43], "volume_change_per_unit_strain": 0.47, "band_gap_eV": [5.296, 5.296, 5.285], "charge_-2": {"change_in_formation_energy_meV": [77, 0, -77], "mean_distance_from_Zn_to_its_4_nearest_O_Å": [2.106, 2.101, 2.097]}}}, "run_times": ["HSE06 relaxation and search for lower states of the perfect supercell, in the DFT code (144 atoms): 37 s on one H200.", "HSE06 relaxation and search for lower states, in the DFT code (144 atoms): 29 s on one H200.", "HSE06 relaxations and searches for lower states under strain of the perfect supercell, in the DFT code, 2 runs (144 atoms): 54 to 107 s each on one H100.", "HSE06 relaxations and searches for lower states under strain of the perfect supercell, in the DFT code (144 atoms): 51 s on one H200.", "HSE06 relaxations and searches for lower states under strain, in the DFT code (144 atoms): 216 s on one H200.", "DD-r²SCAN relaxation and search for lower states of the perfect supercell, in the DFT code (144 atoms): 49 s on one H200.", "DD-r²SCAN relaxation and search for lower states, in the DFT code (144 atoms): 41 s on one H200.", "r²SCAN relaxation and search for lower states of the perfect supercell, in the DFT code (144 atoms): 147 s on 8 vCPUs (AMD EPYC).", "r²SCAN relaxation and search for lower states, in the DFT code (144 atoms): 200 s on 8 vCPUs (AMD EPYC)."]}